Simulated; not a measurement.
{"material": "P4₂/mnm SnO₂(110) on I-42m Cu₂CdSnTe₄(101)", "family": "junctions of semiconductors and insulators", "design": {"substrate": "Cu2CdSnTe4", "film": "SnO2", "fit": 1}, "method": "One abrupt interface between two stoichiometric slabs in vacuum, at 0 K, with the film strained to the substrate. Indices are on the axes of each space group's standard setting. Each crystal was relaxed beforehand in r²SCAN+rVV10 in VASP. The learned potential PET-MAD ranked its faces and endings, and with D3 chose the arrangement, and but for magnetic metals and some other magnets set the film's thinning and inner displacements and each slab's far face, which DFT holds as they are. r²SCAN+rVV10 in our DFT code (PAW, 480 eV, dipole correction) relaxed up to 6 Å on each side of the interface, and the same atoms of each slab alone, for up to three pairs of endings. The values are those of the pair with the highest work of separation less the cost of its two cuts, which is the potential's less what the bare slabs gain in DFT. Band edges are those of the unstrained bulk crystals in HSE06, plus any spin–orbit shift from r²SCAN in VASP, lined up by the atoms' potentials in each slab's middle, and followed to the interface along any field there.", "check_against_measurements": {"summary": "The valence offsets were compared with published measurements on 103 pairs, whatever face was measured, and the conduction offsets on 40, many of them derived from measured gaps. They were 0.91 and 0.93 eV off (root mean square). Half of the valence offsets were within 0.38 eV, but 19 missed by over 1 eV, and the worst by 3.9 eV. Sorted afterwards, those with a face that is said to be made neutral by a partly filled plane, or with a warning of a field, did no better than predicting no change, and those with a gap of over 6 eV were about 1.2 eV off. The work and the dipole are unchecked. About a fifth of the library was added after this comparison: most of its magnets, ordered alloys and semimetals, every crystal of over 24 atoms, and those with Pr, Nd or a noble gas.", "properties": {"valence offset": {"bar": "missed, with a mean error in a change of 0.92 eV, against a bar of 0.35 and 1.76 for predicting no change", "least_change_taken_as_resolved": "0.95 eV"}, "conduction offset": {"bar": "missed, with a mean error in a change of 0.70 eV, against a bar of 0.35 and 1.42 for predicting no change", "least_change_taken_as_resolved": "0.95 eV"}}}, "known_limit": "Our DFT code often warns that a k-mesh, which is shifted off Γ, lacks the crystal's symmetry. For 107 bulk crystals with that warning, the HSE06 gaps were within 0.1 eV of VASP's. Its effect on the slabs is untested.", "warnings": ["Spin–orbit coupling may close or invert Cu₂CdSnTe₄'s gap, which these edges don't allow for, so they may be out by a few tenths of an eV.", "Nothing tests how far the two crystals would react in time, or whether this interface could be grown. Other faces, endings or oxygen contents can give very different values."], "caution": "Some of these results are doubtful; see the notes after them.", "substrate": {"formula": "Cu2CdSnTe4", "space_group": "I-42m", "lattice_lengths_A": [6.214, 6.214, 12.35], "face": "(101)", "cells_in_the_ending": 1, "outer_planes_before_relaxing": "Cu, Te at 0.8 Å, Cd at 1.4 Å, Te at 2.0 Å", "on_the_relaxed_bare_face": "each element's outermost atom lies at a depth of 0.0 Å for Te, 0.9 Å for Cu, 1.5 Å for Cd and 3.9 Å for Sn", "hse06_gap_eV": 0.51, "r2scan_rvv10_gap_without_spin_orbit_coupling_eV": 0.17, "spin_orbit_coupling_included": true, "bare_ionisation_energy_eV": 5.18, "bare_electron_affinity_eV": 4.67}, "film": {"formula": "SnO2", "space_group": "P4_2/mnm", "lattice_lengths_A": [4.752, 4.752, 3.205], "face": "(110)", "cells_in_the_ending": 1, "outer_planes_before_relaxing": "O, Sn₂O₂ at 1.3 Å, O at 2.6 Å", "on_the_relaxed_bare_face": "each element's outermost atom lies at a depth of 0.0 Å for O and 1.2 Å for Sn", "note": "The lattice lengths are the unstrained crystal's, and the bare levels the strained film's.", "hse06_gap_eV": 2.85, "r2scan_rvv10_gap_without_spin_orbit_coupling_eV": 1.75, "spin_orbit_coupling_included": true, "bare_ionisation_energy_eV": 9.19, "bare_electron_affinity_eV": 6.34}, "fit": "2 cells of SnO₂(110) on 1 of Cu₂CdSnTe₄(101), with [001] along [010], in 43.0 Å² and 104 atoms; the film is strained by +2.9% and −3.1% in the plane and +0.7% along its normal", "values": {"valence_offset_eV": -2.95, "conduction_offset_eV": -0.61, "work_of_separation_J_per_m2": 1.09, "shortest_distance_across_A": 2.0, "interface_dipole_eV": 1.06, "alignment": "a broken gap (type III), with the lower conduction edge in SnO₂ and the higher valence edge in Cu₂CdSnTe₄"}, "standard_errors": {"work_of_separation_J_per_m2": 0.02, "valence_offset_eV": 0.24, "conduction_offset_eV": 0.24, "interface_dipole_eV": 0.23, "shortest_distance_across_A": 0.06}, "definitions": {"valence_offset_eV": "The film's valence edge less the substrate's.", "conduction_offset_eV": "The film's conduction edge less the substrate's.", "work_of_separation_J_per_m2": "The energy to part the interface into two relaxed slabs, with the film still strained.", "shortest_distance_across_A": "The shortest distance between an atom of the substrate and one of the film.", "interface_dipole_eV": "How far joining raises the film's levels against the substrate's, from where a common vacuum level puts them.", "standard_errors": "Rough allowances for tied endings, a field in a slab, charge in r²SCAN's bands or a semimetal's gap on the k-mesh. They aren't statistical, and leave out the method's own error."}, "search": ["the learned potential PET-MAD, with D3's dispersion, relaxed 32 placings of 2 pairs of endings, and has a work of separation of 1.07 J/m² for this one", "Cu₂CdSnTe₄ ends, before relaxing and in one cell of its face, in Cu, Te at 0.8 Å, Cd at 1.4 Å, Te at 2.0 Å", "SnO₂ ends, before relaxing and in one cell of its face, in O, Sn₂O₂ at 1.3 Å, O at 2.6 Å"], "other_endings": ["in the same DFT with Cu₂CdSnTe₄ ending in Te, Sn at 0.6 Å, Te at 1.2 Å, Cu at 2.0 Å, which ranks 0.04 J/m² behind: valence offset −3.22 eV, conduction offset −0.88 eV, dipole +0.85 eV and work of separation 1.06 J/m², with a bare ionisation energy of 5.13 eV for Cu₂CdSnTe₄ and O–Sn nearest across (its joined cell's furthest atom, of Te, moved 0.62 Å; less sure, for a field in a slab and charge in r²SCAN's own bands)", "another pair of endings ties with the first, in this ranking or in the potential's alone, so its values could have come first"], "bonding": "shortest distance across 2.00 Å (O–Cu, the film's atom first); contacts within 1.17 times their covalent radii and 0.7 Å of both atoms' shortest: O–Cu 2.3 per nm² at 2.00 Å, O–Cd 2.3 per nm² at 2.22 Å, Sn–Te 2.3 per nm² at 2.97 Å", "structure": {"cell_A": [[6.214, 0.0, 0.0], [3.107, 6.913, 0.0], [0.0, 0.0, 56.0]], "symbols": "Te Sn Te Cu Te Cd Te Cu Te Sn Te Cu Te Cd Te Cu Te Sn Te Cu Te Cd Te Cu Te Sn Te Cu Te Cd Te Cu O Sn Sn O O O O Sn Sn O O O O Sn Sn O O O O Sn Sn O O O O Sn Sn O O O O Sn Sn O O O O Sn Sn O O O O Sn Sn O O O O Sn Sn O O O O Sn Sn O O O O Sn Sn O O O O Sn Sn O O O", "substrate_atoms": 32, "positions_from_the_learned_potential_A": [[4.47, 1.6, 7.15], [3.51, 3.86, 8.21], [4.82, 6.29, 7.97], [6.28, 1.11, 8.97], [1.43, 3.14, 9.88], [6.15, 5.51, 10.38], [4.72, 0.78, 11.02], [3.12, 2.67, 11.79], [4.65, 4.58, 12.61], [3.11, 6.84, 13.2], [1.54, 2.19, 13.79], [6.21, 4.09, 14.59], [7.78, 5.97, 15.37], [3.11, 1.33, 15.98], [4.67, 3.6, 16.59], [3.11, 5.48, 17.37], [1.54, 0.46, 18.16], [6.21, 2.72, 18.75], [7.75, 4.98, 19.34], [6.21, 6.88, 20.14], [4.67, 1.85, 20.92], [3.11, 4.12, 21.53], [4.67, 6.39, 22.14], [6.21, 1.36, 22.92], [1.51, 3.27, 23.65], [6.26, 5.57, 24.3], [4.73, 0.86, 25.01], [3.1, 2.75, 25.56], [4.54, 4.72, 26.27], [0.16, 0.13, 27.3], [1.71, 2.48, 27.69], [6.32, 4.35, 28.05], [5.87, 2.51, 48.85], [5.87, 5.96, 47.4], [4.32, 2.5, 47.65], [1.21, 0.33, 47.66], [4.32, 4.68, 47.66], [5.87, 2.51, 46.2], [5.87, 5.96, 45.39], [2.76, 2.51, 44.14], [4.32, 5.96, 44.06], [4.32, 3.87, 44.1], [1.21, 1.15, 44.09], [5.87, 5.96, 42.77], [2.76, 2.51, 42.03], [5.87, 5.97, 40.71], [1.21, 2.51, 40.71], [1.21, 0.4, 40.71], [4.32, 4.62, 40.71], [2.76, 2.51, 39.39], [5.87, 5.97, 38.65], [2.76, 2.51, 37.33], [4.32, 5.97, 37.33], [4.32, 3.85, 37.33], [1.21, 1.17, 37.33], [5.87, 5.96, 36.01], [2.76, 2.51, 35.26], [5.87, 5.96, 33.95], [1.22, 2.51, 33.96], [1.21, 0.41, 33.92], [4.32, 4.61, 33.91], [2.78, 2.5, 32.58], [5.88, 6.0, 31.85], [2.74, 2.5, 30.51], [4.34, 5.95, 30.51], [4.33, 3.82, 30.39], [1.16, 1.16, 30.58], [5.91, 5.9, 29.2], [2.76, 2.51, 48.85], [2.76, 5.96, 47.4], [1.21, 2.5, 47.65], [4.32, 0.33, 47.66], [7.42, 4.68, 47.66], [2.76, 2.51, 46.2], [2.76, 5.96, 45.39], [5.87, 2.51, 44.14], [7.42, 5.96, 44.06], [7.42, 3.87, 44.1], [4.32, 1.15, 44.09], [2.76, 5.96, 42.77], [5.87, 2.51, 42.03], [2.76, 5.97, 40.71], [4.32, 2.51, 40.71], [4.32, 0.4, 40.71], [7.42, 4.62, 40.71], [5.87, 2.51, 39.39], [2.76, 5.97, 38.65], [5.87, 2.51, 37.33], [7.42, 5.97, 37.33], [7.42, 3.85, 37.33], [4.32, 1.17, 37.33], [2.76, 5.96, 36.01], [5.87, 2.51, 35.26], [2.77, 5.96, 33.95], [4.31, 2.51, 33.98], [4.32, 0.4, 33.91], [7.43, 4.61, 33.91], [5.85, 2.5, 32.66], [2.78, 5.95, 31.85], [5.87, 2.53, 30.68], [7.45, 6.0, 30.53], [7.4, 3.87, 30.63], [4.35, 1.21, 30.37], [2.78, 6.0, 29.19]], "relaxed_positions_A": [[4.47, 1.6, 7.15], [3.51, 3.86, 8.21], [4.82, 6.29, 7.97], [6.28, 1.11, 8.97], [1.43, 3.14, 9.88], [6.15, 5.51, 10.38], [4.72, 0.78, 11.02], [3.12, 2.67, 11.79], [4.65, 4.58, 12.61], [3.11, 6.84, 13.2], [1.54, 2.19, 13.79], [6.21, 4.09, 14.59], [7.78, 5.97, 15.37], [3.11, 1.33, 15.98], [4.67, 3.6, 16.59], [3.11, 5.48, 17.37], [1.54, 0.46, 18.16], [6.21, 2.72, 18.75], [7.75, 4.98, 19.34], [6.21, 6.88, 20.14], [4.67, 1.85, 20.92], [3.11, 4.12, 21.53], [4.67, 6.39, 22.14], [6.21, 1.36, 22.92], [1.48, 3.28, 23.65], [6.25, 5.58, 24.3], [4.7, 0.89, 25.01], [3.07, 2.77, 25.53], [4.51, 4.74, 26.26], [0.13, 0.15, 27.28], [1.7, 2.48, 27.72], [6.22, 4.26, 28.03], [5.91, 2.5, 48.84], [5.91, 5.96, 47.38], [4.36, 2.5, 47.63], [1.25, 0.33, 47.64], [4.36, 4.67, 47.64], [5.91, 2.5, 46.19], [5.91, 5.96, 45.37], [2.8, 2.5, 44.12], [4.36, 5.96, 44.04], [4.36, 3.86, 44.08], [1.25, 1.14, 44.08], [5.91, 5.96, 42.76], [2.8, 2.51, 42.01], [5.91, 5.96, 40.69], [1.25, 2.51, 40.69], [1.25, 0.39, 40.69], [4.36, 4.62, 40.69], [2.8, 2.5, 39.37], [5.91, 5.96, 38.63], [2.8, 2.51, 37.31], [4.36, 5.96, 37.31], [4.36, 3.85, 37.31], [1.25, 1.16, 37.31], [5.91, 5.96, 35.99], [2.8, 2.51, 35.24], [5.91, 5.97, 33.92], [1.26, 2.5, 33.92], [1.25, 0.4, 33.93], [4.36, 4.61, 33.91], [2.83, 2.48, 32.58], [5.92, 6.01, 31.85], [2.78, 2.5, 30.49], [4.38, 5.96, 30.5], [4.36, 3.84, 30.42], [1.22, 1.15, 30.6], [5.95, 5.87, 29.2], [2.8, 2.5, 48.84], [2.8, 5.96, 47.38], [1.25, 2.5, 47.63], [4.36, 0.33, 47.64], [7.46, 4.67, 47.64], [2.8, 2.5, 46.19], [2.8, 5.96, 45.37], [5.91, 2.5, 44.12], [7.46, 5.96, 44.04], [7.46, 3.86, 44.08], [4.36, 1.14, 44.08], [2.8, 5.96, 42.76], [5.91, 2.51, 42.01], [2.8, 5.96, 40.69], [4.36, 2.51, 40.69], [4.36, 0.39, 40.69], [7.46, 4.62, 40.69], [5.91, 2.5, 39.37], [2.8, 5.96, 38.63], [5.91, 2.51, 37.31], [7.46, 5.96, 37.31], [7.46, 3.85, 37.31], [4.36, 1.16, 37.31], [2.8, 5.96, 35.99], [5.91, 2.51, 35.24], [2.8, 5.96, 33.92], [4.35, 2.5, 33.95], [4.36, 0.4, 33.93], [7.46, 4.61, 33.92], [5.89, 2.5, 32.63], [2.82, 5.97, 31.85], [5.93, 2.54, 30.62], [7.49, 5.99, 30.51], [7.47, 3.88, 30.7], [4.39, 1.21, 30.37], [2.82, 6.0, 29.18]], "largest_force_eV_per_A": 0.063}, "notes_on_the_results": {"warnings": ["In r²SCAN's narrower gaps the two crystals' bands overlap, so charge that passes between them may make the offsets too small.", "Alone, the slab of Cu₂CdSnTe₄ has rearranged, moving an atom of Cu by 1.3 Å. Its bare levels are that slab's, and the work is measured against it."]}, "run_times": ["structure search with the learned potential PET-MAD and D3 (104 atoms): 284 s on 16 vCPUs (Intel Xeon).", "r²SCAN+rVV10 potentials and edges of a bulk crystal in our DFT code, 2 runs (6 to 8 atoms): 6 to 8 s each on 16 vCPUs (AMD EPYC, Intel Xeon).", "HSE06 band edges of a bulk crystal in our DFT code, 2 runs (6 to 8 atoms): 5 to 22 s each on 16 vCPUs (AMD EPYC, Intel Xeon).", "r²SCAN+rVV10 relaxation of a slab in our DFT code, 5 runs (32 to 104 atoms): 50 to 353 s each on 16 vCPUs (AMD EPYC, Intel Xeon).", "r²SCAN+rVV10 single point of a slab in our DFT code, 5 runs (32 to 104 atoms): 35 to 142 s each on 16 vCPUs (AMD EPYC, Intel Xeon)."]}